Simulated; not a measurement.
{"reaction": "RhCp(CO) + SiHCl3 → RhH(SiCl3)Cp(CO)", "what": "Oxidative addition in the gas: the metal inserts into the Si–H bond of SiHCl3.", "abbreviations": {"Cp": "cyclopentadienyl, C5H5"}, "about": "One reaction of two uncharged molecules in the gas. The first is a precursor for atomic layer or chemical vapour deposition, a fragment of one or the product of its earlier exchanges, and the other a co-reactant, etchant, by-product or radical that it may meet. Such reactions run where doses overlap, and are only analogues of those on a surface. The reaction was listed by rule, so the same pair may react faster in another way, and its molecules may never have been made. Each is taken as a monomer, though some, such as BH3 and many of Al's, dimerise. Formulas show which atoms are joined, and no multiple bonds.", "method": {"program": "PySCF 2.15.1, in Gaussian basis sets with density fitting. Elements beyond Kr have scalar-relativistic core potentials, and lighter ones no relativity.", "search": "The learned potential OrbMol-v2 searched each molecule's shapes, conformers and spins. It sought the path from random guesses with the bonds half made, and by drawing the free molecules together, and followed each saddle down on both sides. Isomers of one complex are taken to interconvert freely.", "structures": "The lowest few forms of each molecule and the lowest path's saddles were relaxed in ωB97X-D3(BJ), in def2-TZVP with def2-SVP on C and H. So were that path's intermediates, and the reactants' complex and the deepest one where the potential binds them by over 34 kJ/mol, in one whole spin. That functional also gave the harmonic vibrations (by finite differences), the dipoles, the Mayer bond orders and the Hirshfeld charges, whose free atoms are spherical, spin-restricted Hartree–Fock ones.", "energies": "Single points on those structures in def2-TZVPD, with no counterpoise correction. ωB97M-V is the main method, and each molecule has the spin that is lowest in it. Open shells are unrestricted, and so is a singlet saddle, pair's complex or molecule with a partly filled d shell, where ωB97X-D3(BJ) finds that lower. Those states were tested for stability only in that functional, from which the others start. The d⁰ molecules of Cr, Ru and Os were tested too, unless a doubt says otherwise, but are taken as open shells only where all four functionals prefer that by 8 kJ/mol or more, since exact exchange favours it. Other singlet molecules are restricted and untested. r²SCAN has no exact exchange, and usually puts barriers too low. Spin–orbit coupling is left out, but for the levels of free O, OH and halogen atoms, which are from separate first-order PBE0 runs in our DFT code.", "thermal_terms": "Ideal gases at 1 bar, of rigid rotors with unscaled harmonic vibrations, each in one conformer. The entropy of modes under about 100 cm⁻¹ is damped by Grimme's formula. All the methods share these terms.", "rates": "Transition-state theory from the free reactants over each saddle, with Eckart's tunnelling. That is in series with their meeting, as hard spheres 5 Å across, and with the products' parting, by detailed balance with such a meeting (or for a single product, with its falling apart at kT/h). They're forward rates, in the limit of high pressure, with any complex in a steady state. An error of 10 kJ/mol changes one eightfold at 300 °C. The shared entropies' error can be tenfold too, and isn't in the spread."}, "known_errors": ["Against measurements on small molecules, ωB97M-V missed three of our five marks. Its reaction enthalpies are off by 7 kJ/mol on average (8%) in 27 cases with no transition metal, which passed, and by 20 (24%) in 14 with one, which missed. Its 16 rates of abstraction are off threefold on average, which passed. Its 12 other rates are off twentyfold, and their changes between like cases by 106%, which missed. The worst are its only two of transition metals: Ti(NMe2)4 with NH3 is ten million times too slow, for no known reason, and Fe(CO)4 with H2, which changes spin, 20,000 times too fast. Its 20 activation energies are off by 7 kJ/mol (42%), which missed. In that order CCSD(T), which lacks that Ti case, is off by 6%, 16%, elevenfold, eightfold and 21%. Four more cases have no calculated rate. Nearly all the rates are of silanes and germanes, and none is of Mo, W, Ru, Rh or Ir, nor of an exchange between centres, a silylation, an addition to an oxo or a transfer of O.", "In 47 random cases with a rate, most of them small, a separate search from other random starts gave one over ten times higher in 1 (2%), by 300,000 times, and over ten times lower in 2.", "DFT refines only the potential's lowest saddle for a stage, unless that fails. "], "molecules": {"RhCp(CO)": {"spin": "singlet", "other_spins_over_it_kJ_mol": {"triplet": {"ωB97M-V": 2.1, "PW6B95-D3(BJ)": 2.7, "PBE0-D3(BJ)": -0.2, "r²SCAN-D4": -1.4}}, "charges_e": ["Rh +0.22"], "dipole_D": 2.07, "symmetry_number": 1}, "SiHCl3": {"spin": "singlet", "reacting_bonds": ["Si–H 1.47 Å, order 0.94"], "charges_e": ["Si +0.35"], "dipole_D": 0.83, "symmetry_number": 3}, "RhH(SiCl3)Cp(CO)": {"spin": "singlet", "reacting_bonds": ["Rh–Si 2.26 Å, order 0.95", "Rh–H 1.56 Å, order 0.80"], "charges_e": ["Rh +0.24"], "dipole_D": 5.15, "symmetry_number": 1}}, "the_parted_bond_in_the_product": "Si–H 2.37 Å, order 0.11", "reaction_enthalpy_at_298_K_kJ_mol": {"ωB97M-V": -233.5, "PW6B95-D3(BJ)": -223.4, "PBE0-D3(BJ)": -240.2, "r²SCAN-D4": -249.2, "range": "25.8 kJ/mol, 11% of their mean size", "signs": "agree"}, "of_which_zero_point_kJ_mol": 7.4, "reaction_entropy_at_298_K_J_mol_K": -183.9, "ωB97M-V_reaction_free_energy_at_1_bar_kJ_mol": {"100 °C": -164.1, "200 °C": -144.7, "300 °C": -125.3, "400 °C": -106.0}, "paths": [{"whole_spin": "singlet", "tries": 168, "path": "The lowest that one search found. A lower one may exist.", "another_search": "Those tries were in two searches, and the other's path is 3.0 powers of ten slower at 300 °C in ωB97M-V.", "stages": [{"no_barrier": "On the potential the free reactants can fall together into the product with no barrier. ωB97X-D3(BJ) single points at 23 places on that approach, from +5 to -263 kJ/mol over those molecules in their lowest spins, show none over 4 kJ/mol, though one between two of them wouldn't show, and that functional and basis tend to bind more than ωB97M-V does."}]}], "rates": {"caution": "Some of these results are doubtful; see the notes after them.", "no_saddle": "The methods enter only by the reaction's free energy, so their agreement says nothing of the rate's error.", "°C": [100, 200, 300, 400], "log10_rate_constant_cm3_per_molecule_and_s": {"hard spheres": [-9.6, -9.6, -9.5, -9.5]}, "ωB97M-V_log10_chance_per_collision": [0.0, 0.0, 0.0, 0.0], "ωB97M-V_limited_at_300_°C_by": "the reactants' meeting, so this is only a ceiling, and the need to line up can make the real rate far lower", "notes_on_the_results": {"caution": ["The other search's path has a saddle, whose enthalpy in ωB97M-V is -33 kJ/mol over the free reactants, and gives a log10 rate constant of -12.5 at 300 °C. The path here may go through as narrow a pass, whose entropy its ceiling leaves out, so the real rate may be as low as that."]}}, "doubts": ["A single product has to lose its energy in collisions, so at a reactor's low pressure the rate can be far lower, or the product may fall apart in another way.", "Some of these results are doubtful; see the notes after them."], "notes_on_the_results": {"doubts": ["The other search's path has a saddle, whose enthalpy in ωB97M-V is -33 kJ/mol over the free reactants, and gives a log10 rate constant of -12.5 at 300 °C. The path here may go through as narrow a pass, whose entropy its ceiling leaves out, so the real rate may be as low as that."]}, "run_times": ["search over shapes, conformers and spins, with the learned potential OrbMol-v2, 3 runs (5 to 18 atoms): 15 to 185 s each on 4 vCPUs (AMD EPYC, Intel Xeon).", "ωB97X-D3(BJ) relaxations and vibrations, and single points in four functionals, in PySCF, 2 runs (5 to 13 atoms): 83 to 1,894 s each on 8 vCPUs (AMD EPYC, Intel Xeon).", "ωB97X-D3(BJ) relaxations and vibrations, and single points in four functionals, in PySCF (18 atoms): 1,886 s on 16 vCPUs (AMD EPYC).", "search for a reaction's path, with the learned potential OrbMol-v2, 2 runs (18 atoms): 457 to 960 s each on 16 vCPUs (AMD EPYC).", "ωB97X-D3(BJ) saddle search and vibrations, and single points in four functionals, in PySCF (18 atoms): 2,334 s on 16 vCPUs (AMD EPYC).", "ωB97X-D3(BJ) relaxation of a complex, in PySCF, 2 runs (18 atoms): 1,050 to 1,805 s each on 16 vCPUs (AMD EPYC).", "ωB97X-D3(BJ) single points along a path, in PySCF (18 atoms): 2,306 s on 16 vCPUs (AMD EPYC)."]}